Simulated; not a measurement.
{"formula": "Ra2MnAs2", "space_group": "Ibam", "property": "band gap", "method": {"name": "HSE06, without phonons or spin–orbit coupling, but for the values that name the coupling", "program": "dft", "known_error": "We have no test on such magnets, and in our tests on 44 magnetic insulators of 3d metals HSE06 missed the measured gap by 0.7 eV on average."}, "notes": ["Whether the gap is direct is judged in the zone of the magnetic cell, which is twice as large as the crystal's primitive cell and folds its bands.", "That is with the moments along c, and is only an estimate, since a magnet's band edges may be other states in the two methods.", "The remaining notes are on the crystal's structure and ground state.", "Nearly all the compounds of Ra from which the hull is built are copies of like elements' compounds, so a missing competing phase is likelier than usual.", "r²SCAN+rVV10 can choose the wrong magnetic order, or give one to a crystal that really has none."], "structure": {"cell": {"a": 7.156, "b": 13.82, "c": 6.587}, "sites": [["Ra", "8j", 0.1839, 0.3574, 0], ["Mn", "4a", 0, 0, 0.25], ["As", "8j", 0.1972, 0.1045, 0]], "relaxed_in": "r²SCAN+rVV10", "starting_structure": "a guess, made by putting other elements into another crystal's structure, with its cell estimated from like compounds, by learned potentials and a fit to DFT's volumes"}, "values": {"band_gap_eV": 1.29, "gap_type": "direct", "least_direct_gap_eV": 1.29, "band_gap_with_spin_orbit_eV": 1.3}, "ground_state": {"method": "r²SCAN+rVV10", "program": "dft", "energy_above_hull_meV_per_atom": 0, "band_gap_eV": 0.97, "band_gap_with_spin_orbit_eV": 0.98, "magnetic_order": "antiferromagnetic"}, "notes_on_the_results": {"notes": ["The gap with spin–orbit coupling is HSE06's, plus the 0.01 eV that the coupling adds to the gap in r²SCAN+rVV10 on this structure."]}, "run_times": {"this_property": ["HSE06 single point with band energies (20 atoms, 9 k-points, bands at 3 k-points, spin-polarised): 71 s on 32 vCPUs (Intel Xeon).", "HSE06 single point (20 atoms, 9 k-points, spin-polarised): 59 s on 32 vCPUs (Intel Xeon).", "Together these used 69 vCPU-minutes."]}}